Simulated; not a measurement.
{"reaction": "MoCp2 + B(OH)(OSiH3)2 → MoH(OB(OSiH3)2)Cp2", "site": "B(OH)(OSiH3)2 stands for boron's hydroxyl. The surface is silica.", "fragment": "MoCp2 is a fragment of the precursor MoH2Cp2, and the cost of making it is left out.", "what": "Oxidative addition. It breaks H–O, and makes Mo–H and Mo–O.", "abbreviations": {"Cp": "cyclopentadienyl, C5H5"}, "about": "In area-selective deposition, unwanted growth often starts at a few sites or flaws of the surface that should stay bare. This is one first reaction at such a site, of a precursor, a fragment of one, an inhibitor, a co-reactant or a by-product. The second reactant is a small molecule that stands for one site of a surface, and its other groups only cap the bonds that would go on into the solid. It's free in the gas, so it lacks the solid's stiffness, crowding and neighbouring sites, and a cap that bends round and binds can set a value or a trend. Each molecule is taken as a monomer, though some dimerise, as many of Al's do. The entropies and rates are those of two free molecules, so they don't give a chance of sticking to a surface. The reaction was listed by rule, so the same pair may react faster in another way, and its molecules may never have been made. A complex may be held by a cap, and needn't be the lowest. Formulas show which atoms were joined at the start, and no multiple bonds.", "method": {"program": "PySCF 2.15.1, in Gaussian basis sets with density fitting. Elements beyond Kr have scalar-relativistic core potentials, and lighter ones no relativity.", "search": "The learned potential OrbMol-v2 searched each molecule's shapes, conformers and spins. It sought the path from random guesses with the bonds half made, and by drawing the free molecules together, and followed each saddle down on both sides. Isomers of one complex are taken to interconvert freely.", "structures": "The lowest few forms of each molecule and the lowest path's saddles were relaxed in ωB97X-D3(BJ), in def2-TZVP with def2-SVP on C and H. So were that path's intermediates, and the reactants' complex and the deepest one where the potential binds them by over 34 kJ/mol, in one whole spin. That functional also gave the harmonic vibrations (by finite differences), the dipoles, the Mayer bond orders and the Hirshfeld charges, whose free atoms are spherical, spin-restricted Hartree–Fock ones.", "energies": "Single points on those structures in def2-TZVPD, with no counterpoise correction. ωB97M-V is the main method, and each molecule has the spin that is lowest in it. Open shells are unrestricted, and so is a singlet saddle, pair's complex or molecule with a partly filled d shell, where ωB97X-D3(BJ) finds that lower. Those states were tested for stability only in that functional, from which the others start. The d⁰ molecules of Cr, Ru and Os were tested too, unless a doubt says otherwise, but are taken as open shells only where all four functionals prefer that by 8 kJ/mol or more, since exact exchange favours it. Other singlet molecules are restricted and untested. r²SCAN has no exact exchange, and usually puts barriers too low. Spin–orbit coupling is left out, but for the levels of free O, OH and halogen atoms, which are from separate first-order PBE0 runs in our DFT code.", "thermal_terms": "Ideal gases at 1 bar, of rigid rotors with unscaled harmonic vibrations, each in one conformer. The entropy of modes under about 100 cm⁻¹ is damped by Grimme's formula. All the methods share these terms.", "rates": "Transition-state theory from the free reactants over each saddle, with Eckart's tunnelling. That is in series with their meeting, as hard spheres 5 Å across, and with the products' parting, by detailed balance with such a meeting (or for a single product, with its falling apart at kT/h). They're forward rates, in the limit of high pressure, with any complex in a steady state. An error of 10 kJ/mol changes one eightfold at 300 °C. The shared entropies' error can be tenfold too, and isn't in the spread."}, "known_errors": ["Against measurements on small molecules, ωB97M-V missed three of our five marks. Its reaction enthalpies are off by 7 kJ/mol on average (8%) in 27 cases with no transition metal, which passed, and by 20 (24%) in 14 with one, which missed. Its 16 rates of abstraction are off threefold on average, which passed. Its 12 other rates are off twentyfold, and their changes between like cases by 106%, which missed. The worst are its only two of transition metals: Ti(NMe2)4 with NH3 is ten million times too slow, for no known reason, and Fe(CO)4 with H2, which changes spin, 20,000 times too fast. Its 20 activation energies are off by 7 kJ/mol (42%), which missed. In that order CCSD(T), which lacks that Ti case, is off by 6%, 16%, elevenfold, eightfold and 21%. Four more cases have no calculated rate. Nearly all the rates are of silanes and germanes, and none is of Mo, W, Ru, Rh or Ir, nor of an exchange between centres, a silylation, an addition to an oxo or a transfer of O.", "In 47 random cases with a rate, most of them small, a separate search from other random starts gave one over ten times higher in 1 (2%), by 300,000 times, and over ten times lower in 2.", "DFT refines only the potential's lowest saddle for a stage, unless that fails. ", "No site's model was checked against a measurement on a surface. So a small difference between two sites may be chance."], "molecules": {"MoCp2": {"spin": "triplet", "other_spins_over_it_kJ_mol": {"singlet, as one determinant that mixes spins (⟨S²⟩ is 0.99 in ωB97M-V), so the pure spin's gap can be twice this": {"ωB97M-V": 22.6, "PW6B95-D3(BJ)": 20.4, "PBE0-D3(BJ)": 22.7, "r²SCAN-D4": 25.3}}, "charges_e": ["Mo +0.36"], "dipole_D": 0.05, "symmetry_number": 10}, "B(OH)(OSiH3)2": {"spin": "singlet", "reacting_bonds": ["H–O 0.96 Å, order 0.91"], "dipole_D": 0.68, "symmetry_number": 1}, "MoH(OB(OSiH3)2)Cp2": {"spin": "singlet", "reacting_bonds": ["Mo–H 1.65 Å, order 0.83", "Mo–O 2.08 Å, order 0.52"], "charges_e": ["Mo +0.51"], "dipole_D": 5.16, "symmetry_number": 1}}, "the_parted_bond_in_the_product": "H–O 2.44 Å, order 0.00", "reaction_enthalpy_at_298_K_kJ_mol": {"ωB97M-V": -100.1, "PW6B95-D3(BJ)": -111.2, "PBE0-D3(BJ)": -99.6, "r²SCAN-D4": -122.0, "range": "22.4 kJ/mol, 21% of their mean size", "signs": "agree"}, "of_which_zero_point_kJ_mol": 6.7, "reaction_entropy_at_298_K_J_mol_K": -208.3, "ωB97M-V_reaction_free_energy_at_1_bar_kJ_mol": {"100 °C": -22.1, "200 °C": -1.0, "300 °C": 20.0, "400 °C": 40.9}, "paths": [{"whole_spin": "singlet", "tries": 224, "path": "The lowest found. A lower one may exist.", "stages": [{"saddle_between": "the reactants' complex and the product, by descents on the potential, whose saddle is like this one", "imaginary_mode_cm-1": "1346i", "enthalpy_over_the_free_reactants_at_298_K_kJ_mol": {"ωB97M-V": 43.2, "PW6B95-D3(BJ)": 29.1, "PBE0-D3(BJ)": 37.2, "r²SCAN-D4": 20.4, "range": "22.8 kJ/mol, 70% of their mean size", "signs": "agree"}, "of_which_zero_point_kJ_mol": -2.4, "entropy_at_298_K_J_mol_K": -202.6, "parting": ["H–O 1.25 Å, order 0.36"], "forming": ["Mo–H 1.79 Å, order 0.47", "Mo–O 2.23 Å, order 0.22"], "charge_on_the_first_reactants_atoms_e": 0.22, "structure_Å": "Mo 0.00 0.00 0.00; C 0.00 1.47 -1.67; H -0.02 1.18 -2.72; C -1.15 1.70 -0.84; H -2.20 1.63 -1.15; C -0.68 2.14 0.43; H -1.29 2.45 1.28; C 0.75 2.17 0.36; H 1.41 2.43 1.18; C 1.18 1.76 -0.92; H 2.21 1.73 -1.27; C -1.45 -1.43 -0.91; H -2.43 -1.13 -1.27; C -1.15 -1.94 0.38; H -1.86 -2.11 1.19; C 0.25 -2.26 0.39; H 0.80 -2.60 1.27; C 0.83 -1.97 -0.86; H 1.86 -2.16 -1.16; C -0.23 -1.44 -1.68; H -0.13 -1.16 -2.72; O 0.60 -0.17 2.14; H -0.56 0.01 1.70; B 1.05 0.79 2.99; O 0.20 1.69 3.59; Si 0.64 2.94 4.58; H -0.60 3.66 4.93; H 1.29 2.44 5.82; H 1.56 3.86 3.87; O 2.39 0.86 3.28; Si 3.53 -0.09 2.53; H 3.56 0.21 1.07; H 4.83 0.26 3.13; H 3.25 -1.53 2.74"}]}, {"whole_spin": "triplet", "tries": 224, "path": "The lowest found. A lower one may exist.", "stages": [{"saddle_between": "the reactants' complex and the product, by descents in DFT", "imaginary_mode_cm-1": "803i", "enthalpy_over_the_free_reactants_at_298_K_kJ_mol": {"ωB97M-V": 95.7, "PW6B95-D3(BJ)": 89.2, "PBE0-D3(BJ)": 88.7, "r²SCAN-D4": 66.8, "range": "28.9 kJ/mol, 34% of their mean size", "signs": "agree"}, "of_which_zero_point_kJ_mol": -5.3, "entropy_at_298_K_J_mol_K": -176.3, "parting": ["H–O 1.62 Å, order 0.11"], "forming": ["Mo–H 1.69 Å, order 0.68", "Mo–O 2.78 Å, order 0.14"], "charge_on_the_first_reactants_atoms_e": 0.55, "spin_on_them": 1.88, "structure_Å": "Mo 0.00 0.00 0.00; C -1.01 1.64 -1.27; H -1.49 1.40 -2.21; C -1.62 1.63 0.01; H -2.66 1.39 0.22; C -0.64 1.98 0.99; H -0.78 2.11 2.06; C 0.59 2.22 0.29; H 1.53 2.48 0.77; C 0.36 2.00 -1.10; H 1.10 2.09 -1.89; C -0.43 -1.82 -1.35; H -1.01 -1.72 -2.26; C -0.95 -2.10 -0.05; H -2.00 -2.25 0.19; C 0.14 -2.13 0.87; H 0.09 -2.34 1.93; C 1.34 -1.88 0.13; H 2.33 -1.79 0.57; C 0.99 -1.69 -1.23; H 1.67 -1.47 -2.05; O 1.61 0.00 2.27; H 0.10 -0.04 1.69; B 1.92 0.88 3.20; O 1.25 2.09 3.44; Si 1.66 3.17 4.61; H 0.68 4.28 4.52; H 1.57 2.58 5.98; H 3.02 3.72 4.40; O 3.02 0.66 4.06; Si 3.87 -0.74 3.86; H 4.49 -0.84 2.51; H 4.96 -0.72 4.87; H 3.04 -1.95 4.10"}], "lowest_complexes_found": [{"what": "the reactants' complex", "enthalpy_over_the_free_reactants_at_298_K_kJ_mol": {"ωB97M-V": -28.5, "PW6B95-D3(BJ)": -27.7, "PBE0-D3(BJ)": -30.6, "r²SCAN-D4": -30.6, "range": "2.9 kJ/mol, 10% of their mean size", "signs": "agree"}, "entropy_at_298_K_J_mol_K": -158.7, "parting": ["H–O 0.98 Å, order 0.86"], "forming": ["Mo–H 2.69 Å, order 0.06", "Mo–O 3.66 Å, order 0.00"], "charge_on_the_first_reactants_atoms_e": 0.08, "spin_on_them": 1.97}]}], "rates": {"whole_spin": "singlet", "°C": [100, 200, 300, 400], "log10_rate_constant_cm3_per_molecule_and_s": {"ωB97M-V": [-22.5, -21.3, -20.4, -19.8], "PW6B95-D3(BJ)": [-20.6, -19.7, -19.1, -18.7], "PBE0-D3(BJ)": [-21.7, -20.6, -19.9, -19.3], "r²SCAN-D4": [-19.4, -18.8, -18.4, -18.0], "range": [3.1, 2.5, 2.0, 1.8]}, "ωB97M-V_log10_chance_per_collision": [-12.9, -11.7, -10.9, -10.3], "ωB97M-V_limited_at_300_°C_by": "a saddle", "ωB97M-V_tunnelling_factor_at_the_highest_saddle": [3.7, 2.2, 1.7, 1.4]}, "doubts": ["Some of these results are doubtful; see the notes after them."], "notes_on_the_results": {"doubts": ["The rate is the singlet path's, which the reactants in their lowest spins can reach only by a change of spin. That crossing wasn't calculated, and can make it far slower.", "The triplet path, which the reactants enter with no crossing, gives a log10 rate constant of -24.1 at 300 °C in ωB97M-V, which is what would remain if they never crossed on the way in."]}, "run_times": ["search over shapes, conformers and spins, with the learned potential OrbMol-v2, 2 runs (13 to 21 atoms): 47 to 271 s each on 4 vCPUs (AMD EPYC).", "ωB97X-D3(BJ) relaxations and vibrations, and single points in four functionals, in PySCF, 2 runs (13 to 21 atoms): 347 to 5,452 s each on 8 vCPUs (AMD EPYC).", "search over shapes, conformers and spins, with the learned potential OrbMol-v2 (34 atoms): 471 s on 16 vCPUs (AMD EPYC).", "ωB97X-D3(BJ) relaxations and vibrations, and single points in four functionals, in PySCF (34 atoms): 9,943 s on 32 vCPUs (AMD EPYC).", "search for a reaction's path, with the learned potential OrbMol-v2, 4 runs (34 atoms): 1,144 to 2,650 s each on 16 vCPUs (AMD EPYC, Intel Xeon).", "ωB97X-D3(BJ) saddle search and vibrations, and single points in four functionals, in PySCF, 2 runs (34 atoms): 5,586 to 18,718 s each on 32 vCPUs (AMD EPYC).", "ωB97X-D3(BJ) relaxation of a complex, its vibrations, and single points in four functionals, in PySCF (34 atoms): 18,918 s on 32 vCPUs (Intel Xeon)."]}